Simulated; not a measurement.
{"formula": "ZrAs2O7", "space_group": "C2/c", "property": "Bader charges", "method": {"name": "r²SCAN, with Bader's analysis of the density", "program": "our DFT code", "known_error": "In our tests on over 100 crystals, our DFT code's and VASP's mean charges of an element differed by 0.01 e in the median, and by about 0.3 e at most, in perchlorates, where our DFT code's match a calculation with all the electrons."}, "notes": ["Sites are numbered by element in the order of the structure's list, and are given only where an element's atoms differ by 0.05 e or more.", "A Bader charge is not an oxidation state: in a salt it's usually smaller, and in an alloy it also counts how the atoms share the space.", "Our own script averages the atoms' charges, and gives any maximum of the density on a bond between two like atoms of a non-metal or metalloid to those atoms.", "The remaining notes are on the crystal's structure and ground state.", "The gap in r²SCAN is typically 20 to 30% too narrow, by our tests."], "values": {"mean_charges_e": {"Zr": 2.8, "As": 2.91, "O": -1.23}, "charges_of_unlike_sites_e": {"O1": -1.19, "O2": -1.26, "O3": -1.23, "O4": -1.23}, "mean_basin_volumes_Å3": {"Zr": 10.1, "As": 7.6, "O": 16.7}}, "structure": {"cell": {"a": 7.156, "b": 8.314, "c": 9.847, "beta": 103.07}, "sites": [["Zr", "4a", 0, 0, 0], ["As", "8f", 0.1892, 0.3633, 0.2017], ["O", "4e", 0, 0.4651, 0.25], ["O", "8f", 0.1042, 0.1884, 0.1319], ["O", "8f", 0.1446, 0.1599, 0.6508], ["O", "8f", 0.2411, 0.0184, 0.9135]], "relaxed_in": "r²SCAN", "starting_structure": "a guess, made by putting other elements into another crystal's structure, and relaxing or resizing it with learned potentials"}, "ground_state": {"method": "r²SCAN", "program": "our DFT code", "energy_above_hull_meV_per_atom": 0, "magnetic_order": "none"}, "run_times": {"this_property": ["Our DFT code, r²SCAN single point with Bader charges (20 atoms, 147 k-points): 12 s on 16 vCPUs (AMD EPYC)."]}}